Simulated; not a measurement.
{"formula": "MnZr3Se6", "space_group": "R-3", "property": "Bader charges", "method": {"name": "r²SCAN, with Bader's analysis of the density", "program": "our DFT code", "known_error": "In our tests on over 100 crystals, our DFT code's and VASP's mean charges of an element differed by 0.01 e in the median, and by about 0.3 e at most, in perchlorates, where our DFT code's match a calculation with all the electrons."}, "notes": ["A Bader charge is not an oxidation state: in a salt it's usually smaller, and in an alloy it also counts how the atoms share the space.", "Our own script averages the atoms' charges, and gives any maximum of the density on a bond between two like atoms of a non-metal or metalloid to those atoms.", "Electrons between the atoms, as in an electride, count as an atom's unless the density has a maximum there.", "The remaining notes are on the crystal's structure and ground state.", "Without a U, r²SCAN can turn an insulating sulfide or selenide with moments into a metal, as r²SCAN did GaV₄S₈ in our tests, though most such metals had no gap in HSE06 either.", "r²SCAN can give a metal moments that are too large, or that the real one lacks, and can choose the wrong order."], "structure": {"cell": {"a": 6.52, "c": 19.052}, "sites": [["Mn", "3a", 0, 0, 0], ["Zr", "3b", 0, 0, 0.5], ["Zr", "6c", 0, 0, 0.1674], ["Se", "18f", 0.0001, 0.3319, 0.5855]], "relaxed_in": "r²SCAN", "starting_structure": "a guess, made by putting other elements into another crystal's structure, and relaxing or resizing it with learned potentials"}, "values": {"mean_charges_e": {"Mn": 1.09, "Zr": 1.88, "Se": -1.12}, "mean_basin_volumes_Å3": {"Mn": 12.3, "Zr": 13.8, "Se": 30.0}}, "ground_state": {"method": "r²SCAN", "program": "our DFT code", "energy_above_hull_meV_per_atom": 0, "magnetic_order": "antiferromagnetic"}, "run_times": {"this_property": ["Our DFT code, r²SCAN single point with Bader charges (20 atoms, 256 k-points, spin-polarised): 2.2 min on 16 vCPUs (AMD EPYC)."]}}